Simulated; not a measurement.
{"material": "amorphous Ge₁₆Te₈₄", "family": "chalcogenide glasses", "design": {"Ge": 16, "As": 0, "Sb": 0, "Si": 0, "Ga": 0, "chalcogens": {"Te": 100}}, "nominal_atomic_percent": {"Ge": 16, "Te": 84.0}, "method": "One small cell of this glass, which a learned potential quenched from the melt. r²SCAN-D3 in the DFT code relaxed the atoms without spin, in a cell whose volume the potential had set, and HSE06 was run on the result. A gap lies between a cell's highest filled and lowest empty levels at Γ. The gap without tail states leaves about four orbitals per hundred atoms out of each band. The formation energy is from the elements' crystals, with no correction. The quench is many orders of magnitude faster than any real melt's, and the glass has no hydrogen or pores, so a deposited film may be denser or lighter. This composition may crystallise or unmix when it is really melted. In tests r²SCAN-D3 lowered the potential's resting cells by 20 to 75 meV/atom, so the potential's structures are approximate.", "check_against_measurements": "None of these values has been checked against measurements.", "atoms_in_the_cell": {"Ge": 13, "Te": 68}, "shows_crystalline_order": false, "formation_energy_ev_per_atom": 0.084, "r2scan_gap_ev": 0.324, "r2scan_gap_without_tail_states_ev": 0.889, "hse06_gap_ev": 0.467, "hse06_gap_without_tail_states_ev": 1.213, "relaxation": {"converged": true, "steps": 21, "energy_change_ev": -2.898, "largest_force_left_ev_per_angstrom": 0.042}, "structure_from_the_learned_potential": {"cubic_cell_side_angstrom": 14.3, "positions_angstrom": {"Ge": [[3.563, 3.238, 5.927], [9.214, 2.059, 9.168], [0.432, 3.54, 3.598], [5.467, 10.551, 0.783], [1.475, 4.461, 12.187], [3.496, 13.451, 4.935], [1.625, 6.721, 5.833], [9.868, 13.063, 11.032], [13.67, 14.179, 11.377], [1.124, 1.563, 0.277], [8.009, 5.619, 12.982], [9.44, 13.923, 1.996], [1.443, 13.736, 8.781]], "Te": [[7.891, 3.108, 1.859], [7.202, 4.816, 10.626], [4.72, 8.576, 2.362], [12.182, 8.714, 0.806], [4.569, 7.346, 13.032], [5.263, 0.191, 8.009], [5.753, 6.545, 7.497], [4.424, 10.128, 12.715], [8.281, 10.718, 7.498], [10.225, 8.733, 4.811], [4.558, 5.585, 5.12], [11.418, 3.418, 9.693], [0.344, 1.086, 2.71], [1.201, 13.706, 6.186], [8.065, 8.241, 12.799], [0.094, 8.158, 10.648], [5.353, 12.067, 6.148], [8.076, 10.588, 1.016], [13.354, 7.457, 6.638], [1.135, 7.218, 3.213], [7.504, 2.079, 11.156], [2.604, 8.656, 9.55], [0.464, 9.68, 0.647], [3.085, 5.918, 8.981], [2.559, 12.008, 2.934], [0.048, 10.18, 6.439], [0.394, 5.075, 9.824], [10.708, 10.571, 11.191], [6.774, 10.827, 9.839], [7.98, 12.209, 3.294], [5.852, 9.46, 4.684], [4.568, 12.945, 1.353], [9.556, 7.182, 2.613], [11.945, 4.953, 6.024], [1.935, 6.689, 13.508], [2.626, 9.306, 6.101], [10.77, 6.105, 9.611], [11.27, 12.156, 5.591], [1.034, 13.573, 13.337], [12.41, 4.75, 3.329], [4.207, 2.895, 8.436], [9.922, 13.909, 8.567], [10.356, 4.773, 13.669], [3.646, 2.292, 0.326], [13.834, 3.304, 13.503], [12.245, 0.37, 5.315], [3.724, 13.156, 9.898], [0.272, 10.534, 12.286], [8.1, 3.093, 7.026], [13.768, 12.176, 9.621], [8.543, 6.911, 6.532], [7.937, 0.743, 5.562], [3.621, 2.974, 11.956], [4.352, 1.507, 4.106], [7.137, 7.982, 10.156], [11.32, 0.448, 12.44], [0.434, 1.662, 9.746], [11.642, 12.855, 1.084], [11.843, 10.751, 3.003], [0.945, 3.5, 6.174], [8.177, 5.335, 4.182], [6.252, 4.925, 0.476], [7.417, 13.107, 11.955], [2.373, 4.885, 2.421], [10.069, 1.558, 3.772], [7.92, 0.741, 0.165], [10.673, 9.673, 8.567], [11.673, 6.784, 12.222]]}}, "structure_relaxed_by_dft": {"cubic_cell_side_angstrom": 14.3, "positions_angstrom": {"Ge": [[3.27, 3.299, 6.006], [8.92, 1.913, 9.034], [0.371, 3.699, 3.492], [5.467, 10.49, 0.784], [1.54, 4.626, 12.229], [3.541, 13.708, 5.045], [1.754, 6.72, 6.104], [9.977, 13.22, 11.243], [13.581, 0.276, 11.334], [1.03, 1.752, 0.395], [7.914, 5.584, 12.979], [9.403, 13.216, 2.145], [1.486, 13.94, 8.955]], "Te": [[8.5, 3.541, 1.744], [6.918, 4.863, 10.647], [4.158, 8.676, 2.095], [12.978, 8.542, 0.555], [4.413, 7.537, 12.236], [5.503, 14.093, 8.604], [5.559, 6.574, 7.607], [4.461, 10.244, 12.673], [8.293, 10.549, 7.551], [10.149, 8.568, 4.434], [4.382, 5.645, 5.248], [11.23, 3.102, 8.929], [0.076, 1.223, 2.742], [1.273, 13.74, 6.338], [8.185, 8.186, 12.992], [0.499, 8.747, 10.502], [5.476, 12.487, 6.341], [8.089, 10.549, 1.26], [13.378, 7.575, 7.152], [1.161, 7.405, 3.542], [7.382, 2.127, 11.128], [2.997, 8.837, 9.413], [1.011, 9.942, 0.363], [3.022, 5.615, 9.029], [2.608, 12.27, 3.088], [0.077, 10.086, 6.288], [0.324, 5.288, 9.989], [10.644, 10.661, 11.35], [6.795, 10.687, 9.822], [7.191, 11.012, 3.853], [5.944, 8.637, 4.301], [4.519, 12.923, 1.246], [9.248, 6.627, 2.597], [11.995, 5.348, 5.707], [2.113, 6.763, 13.585], [2.723, 9.404, 6.532], [10.72, 5.789, 9.112], [11.026, 11.776, 5.18], [1.066, 13.929, 13.19], [12.461, 5.076, 3.057], [3.804, 2.867, 8.538], [9.811, 13.792, 8.696], [10.306, 4.596, 13.411], [3.569, 2.444, 0.515], [13.916, 3.739, 13.773], [12.182, 14.219, 5.282], [3.57, 12.941, 10.155], [0.443, 11.007, 12.112], [7.398, 2.456, 6.907], [13.616, 12.591, 9.561], [8.408, 7.328, 6.379], [8.073, 0.473, 5.143], [3.479, 2.833, 12.088], [4.277, 1.776, 4.155], [7.63, 8.046, 10.263], [11.331, 0.716, 12.607], [0.508, 1.947, 9.704], [11.661, 12.537, 0.887], [12.229, 10.421, 2.67], [0.661, 3.759, 6.109], [8.368, 5.04, 4.667], [6.337, 4.768, 0.601], [7.673, 13.017, 12.48], [2.355, 5.137, 2.508], [10.305, 1.371, 3.766], [8.207, 0.528, 0.261], [10.921, 10.169, 8.718], [11.585, 6.357, 11.704]]}}, "run_times": ["a learned potential's quench at 0.5 K/ps in LAMMPS, 4 melts to a run, 4 runs (400 atoms): 5,441 to 5,759 s each on 4 vCPUs (AMD EPYC).", "a learned potential's quench of 6 small cells in LAMMPS (81 atoms): 157 s on 4 vCPUs (AMD EPYC).", "r²SCAN-D3 relaxation, 6 runs (81 atoms): 146 to 478 s each on 16 vCPUs (AMD EPYC, Intel Xeon).", "r²SCAN-D3 single point, 6 runs (81 atoms): 10 to 16 s each on 16 vCPUs (AMD EPYC, Intel Xeon).", "HSE06 single point, 6 runs (81 atoms): 30 to 49 s each on 16 vCPUs (AMD EPYC, Intel Xeon)."]}